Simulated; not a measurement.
{"formula": "Fr2NaScAt6", "space_group": "Fm-3m", "property": "electric field gradients and quadrupole couplings", "method": {"name": "r²SCAN+rVV10", "program": "dft", "known_error": "In our tests on 74 crystals, 83 quadrupole couplings of various elements lay typically 10% from the measured ones, and within 25% four times in five, though small ones can be far off."}, "notes": ["The gradients are for atoms at rest. Vzz is the tensor's principal value of largest size.", "Spin–orbit coupling is left out, which can move the gradients at and beside At. In our tests it moved some heavy elements' by next to nothing, and Bi's in Bi₂Se₃ by over half.", "We haven't compared a gradient at At with measurement, so the known error doesn't cover it.", "The remaining notes are on the crystal's structure and ground state.", "Nearly all the compounds of At and Fr from which the hull is built are copies of like elements' compounds, so a missing competing phase is likelier than usual.", "Spin–orbit coupling, left out unless a result names it, is strong in At. In our r²SCAN tests it raised four astatides' formation energies by 0.2 eV per At atom, lowered KAtF₄'s by as much, and narrowed the astatides' gaps by up to 0.9 eV.", "The gap in r²SCAN+rVV10 is typically 20 to 30% too narrow, by our tests.", "With spin–orbit coupling a gap in r²SCAN+rVV10 is usually too narrow, so it needn't be nearer the real one than the gap without."], "values": {"sites": {"Fr": {"Vzz_1e21_V_per_m2": 0.0}, "Na": {"Vzz_1e21_V_per_m2": 0.0}, "Sc": {"Vzz_1e21_V_per_m2": 0.0}, "At": {"Vzz_1e21_V_per_m2": 45.9, "asymmetry": 0.0, "Vzz_axis": "along ⟨100⟩ (along its bonds to Na and Sc)"}}}, "structure": {"cell": {"a": 12.242}, "sites": [["Fr", "8c", 0.25, 0.25, 0.25], ["Na", "4a", 0, 0, 0], ["Sc", "4b", 0.5, 0.5, 0.5], ["At", "24e", 0.2578, 0, 0]], "relaxed_in": "r²SCAN+rVV10", "starting_structure": "a guess, made by putting other elements into another crystal's structure, with its cell estimated from like compounds, by learned potentials and a fit to DFT's volumes"}, "ground_state": {"method": "r²SCAN+rVV10", "program": "dft", "energy_above_hull_meV_per_atom": 24, "magnetic_order": "none"}, "notes_on_the_results": {"notes": ["Among the atoms of At, Vzz lies along 3 different directions.", "By Löwdin's projections, At's p orbital along the axis of Vzz holds 1.73 electrons, and the two across it 1.90 each on average. These counts move charge from anions to cations, so they compare only between sites with like neighbours, and to about 0.03 electron. In our tests an imbalance of under 0.2 electron followed the gradient poorly."]}, "run_times": {"this_property": ["r²SCAN+rVV10 single point with electric field gradients (10 atoms, 5×5×5 k-mesh): 15 s on 4 vCPUs (AMD EPYC).", "r²SCAN+rVV10 single point (10 atoms, 5×5×5 k-mesh): 16 s on 4 vCPUs (AMD EPYC).", "Together these used 2.1 vCPU-minutes."]}}